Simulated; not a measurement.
{"formula": "Cu2CrS4", "space_group": "I-42m", "property": "Seebeck coefficient against doping and temperature", "of": {"carriers": "electrons"}, "method": {"name": "Boltzmann equation at a constant relaxation time, on r²SCAN's bands with spin–orbit coupling and without rVV10", "program": "The DFT code and BoltzTraP2 26.3.1", "known_error": "In our tests on 18 doped crystals with gaps under 1 eV in r²SCAN, it missed 76 measured coefficients by 24 μV/K in the median, and nine in ten by under 100."}, "notes": ["BoltzTraP2 interpolated the bands from 168 k-points that symmetry leaves distinct, and misses further points near the edges by about 1 meV.", "The undoped values hang on the gap, and the coefficient above all on the assumption that electrons and holes have the same relaxation time. At 300 K they hold only for a perfect crystal, since a real one's defects can outnumber so few carriers.", "Each mass is that of one parabolic band with as many electrons and the same conductivity or Seebeck coefficient. Those are of the electrons alone, and count the undoped crystal's own among them.", "The values without an axis are for grains of all orientations side by side.", "While one sign of carrier conducts, the coefficient depends on how the relaxation time changes with energy, and not on its length. The second set of values has scattering in proportion to the density of states, which in doped crystals missed measurements by more, nearly always falling short, and sometimes had the wrong sign.", "Doping only moves the Fermi level in the static crystal's bands, which is crude at 10²¹ per cm³. Phonon drag and polarons are left out, and whether the crystal can be so doped or so heated isn't calculated.", "The remaining notes are on the crystal's structure and ground state.", "r²SCAN+rVV10 puts Cu's and Ag's filled d levels too high, so such a compound's gap is typically 0.6 to 1.1 eV too narrow, and can close."], "caution": "Some of these results are doubtful; see the notes after them.", "structure": {"cell": {"a": 5.217, "c": 9.947}, "sites": [["Cu", "4c", 0, 0.5, 0], ["Cr", "2a", 0, 0, 0], ["S", "8i", 0.2299, 0.2299, 0.1286]], "relaxed_in": "r²SCAN+rVV10", "starting_structure": "a guess, made by putting other elements into another crystal's structure, and relaxing or resizing it with learned potentials"}, "values": {"net_doping_per_cm3": [1e+18, 1e+19, 1e+20, 1e+21], "seebeck_coefficient_microvolt_per_K": {"300 K": [-583, -397, -218, -116], "600 K": [205, -46, -344, -193], "900 K": [186, 167, -70, -225]}, "seebeck_coefficient_with_scattering_by_density_of_states_microvolt_per_K": {"300 K": [-496, -307, -126, -15], "600 K": [287, 109, -212, -79], "900 K": [250, 244, 122, -117]}, "seebeck_coefficient_by_axis_microvolt_per_K": {"a": {"300 K": [-586, -405, -227, -128], "600 K": [250, 13, -354, -204], "900 K": [204, 187, -43, -231]}, "c": {"300 K": [-576, -379, -196, -79], "600 K": [-289, -394, -311, -147], "900 K": [-10, -42, -238, -194]}}, "conductivity_over_relaxation_time_1e18_per_ohm_m_s": {"300 K": [0.013, 0.13, 1.2, 9.4], "600 K": [0.25, 0.23, 0.93, 8.1], "900 K": [1.7, 1.6, 1.5, 6.8]}, "conductivity_over_relaxation_time_by_axis_1e18_per_ohm_m_s": {"a": {"300 K": [0.013, 0.13, 1.2, 11], "600 K": [0.35, 0.29, 1.1, 9.7], "900 K": [2.3, 2.2, 1.9, 8.4]}, "c": {"300 K": [0.012, 0.12, 1.1, 6.6], "600 K": [0.064, 0.1, 0.66, 4.8], "900 K": [0.41, 0.42, 0.6, 3.6]}}, "undoped_seebeck_coefficient_microvolt_per_K": {"300 K": 335, "600 K": 229, "900 K": 188}, "undoped_seebeck_coefficient_with_scattering_by_density_of_states_microvolt_per_K": {"300 K": 256, "600 K": 301, "900 K": 250}, "undoped_seebeck_coefficient_by_axis_microvolt_per_K": {"a": {"300 K": 458, "600 K": 271, "900 K": 206}, "c": {"300 K": -776, "600 K": -266, "900 K": -6}}, "undoped_conductivity_over_relaxation_time_1e18_per_ohm_m_s": {"300 K": 0.0021, "600 K": 0.26, "900 K": 1.7}, "undoped_conductivity_over_relaxation_time_by_axis_1e18_per_ohm_m_s": {"a": {"300 K": 0.0029, "600 K": 0.36, "900 K": 2.3}, "c": {"300 K": 0.00064, "600 K": 0.062, "900 K": 0.41}}, "undoped_carriers_of_each_sign_per_cm3": {"300 K": 4.9e+16, "600 K": 7e+18, "900 K": 5.2e+19}, "fermi_level_above_the_conduction_band_bottom_eV": {"300 K": [-0.11, -0.05, 0.02, 0.12], "600 K": [-0.2, -0.17, -0.06, 0.08], "900 K": [-0.22, -0.21, -0.15, 0.02]}, "conductivity_mass_in_electron_masses": {"300 K": [2.2, 2.2, 2.3, 3.0], "600 K": [3.0, 3.0, 3.1, 3.5], "900 K": [3.9, 3.9, 3.9, 4.2]}, "seebeck_mass_in_electron_masses": {"300 K": [2.2, 2.2, 2.4, 4.3], "600 K": [3.7, 3.7, 3.8, 4.5], "900 K": [4.1, 4.1, 4.1, 4.2]}, "highest_power_factor_over_relaxation_time_1e10_W_per_m_K2_s": {"300 K": 13, "600 K": 30, "900 K": 34}, "doping_at_that_power_factor_per_cm3": {"300 K": 1e+21, "600 K": 1e+21, "900 K": 1e+21}, "seebeck_coefficient_at_that_power_factor_microvolt_per_K": {"300 K": -116, "600 K": -193, "900 K": -225}, "gap_of_these_bands_eV": 0.39}, "ground_state": {"method": "r²SCAN+rVV10", "program": "dft", "energy_above_hull_meV_per_atom": 146, "magnetic_order": "none"}, "notes_on_the_results": {"notes": ["The undoped crystal's own electrons and holes change the coefficient by 10 μV/K or more up to 10²⁰ per cm³ at 600 K and up to 10²⁰ at 900 K, and the second set's often at heavier doping and lower temperature too. Those values, of which some even have their sign reversed, hang on the gap, and on giving electrons and holes the same relaxation time. r²SCAN usually makes a gap too narrow. HSE06 gives these bands a gap of 1.15 eV.", "The bands have a gap of 0.39 eV, against a gap of 0.39 eV without spin–orbit coupling.", "Within 0.3 eV of their bottom, the conduction bands have minima at the zone-boundary point k = (0, 0, 1) (one valley) and at the zone-boundary point k = (0, 0, 1) (one valley, 0.10 eV higher). Here k is in the reciprocal axes of the conventional cell. Valleys with a barrier of under 15 meV between them count as one.", "The highest power factor is sought among the dopings of 10¹⁷ to 10²¹ per cm³ that give the coefficient the carriers' own sign, and leave the Fermi level within 0.5 eV of the gap. At 300, 600 and 900 K it is still rising at one of those limits."]}, "run_times": {"this_property": ["r²SCAN single point, 2 runs (7 atoms): 6 s (75 k-points) and 14 s (288 k-points) on 4 vCPUs (AMD EPYC).", "r²SCAN single point with band energies, 2 runs (7 atoms, 200 k-points): 13 s (bands at 8 k-points) and 20 s (bands at 90 k-points) on 4 vCPUs (AMD EPYC).", "r²SCAN+SOC single point with band energies, 3 runs (7 atoms, 128 k-points): from 11 s (bands at 53 k-points) to 16 s (bands at 38 k-points) on 16 vCPUs, summing to 39 s.", "BoltzTraP2, band interpolation and Boltzmann transport (7 atoms, 14 bands, 168 irreducible k-points): 10 s on 4 vCPUs (Intel Xeon).", "BoltzTraP2, band interpolation and search for valleys (7 atoms, 14 bands, 168 irreducible k-points): 3 s on 4 vCPUs (Intel Xeon).", "Together these used 15 vCPU-minutes."]}}